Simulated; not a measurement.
{"subject": "Diffusion of V along the Σ7 (21-30)[0001] symmetric tilt boundary of Ru (hcp)", "series": ["Solutes and the host's own atoms diffusing along the Σ7 (21-30)[0001] symmetric tilt boundary of Ru (hcp), in which the moving element changes", "Diffusion of V along grain boundaries of Ru (hcp), in which the boundary changes", "Diffusion of V along the Σ7 (21-30)[0001] symmetric tilt boundary of metals, in which the host changes"], "method": "Plane-wave PAW r²SCAN, at a cutoff of 450 eV, with no spin–orbit coupling, zero-point energy, tunnelling or entropy. The periodic cell has 108 sites and one defect, 8.3 Å from its images. Its size is fixed, as are the atoms at its second boundary, 12.2 Å away. The perfect crystal's cell has 96 sites, and meshes that are about as dense. A learned potential proposed the defect's forms and the hops between them, some of several atoms at once, within about 4.5 Å of the boundary. An optimiser of ours then relaxed on r²SCAN's forces the forms that might be lowest, and the forms and saddles of the lowest routes, aiming at 0.03 eV/Å, on 6 k-points and with a Gaussian smearing of 0.25 eV. It passed by those of the host's hops that the potential, corrected by the case's DFT results, put about 0.3 eV or more under their route's top. Hops in which atoms pass from site to site in a ring round the cell were left out. Each relaxed hop was traced from end to end, in steps that move no atom by more than about 1 Å, so a short one may have no points but its ends and its top. No frequencies were calculated. Each energy is a single point on 39 k-points, with a search for lower electronic states, extrapolated from a smearing of 0.15 eV. There the program solves a few k-points and interpolates to the rest, and the search's trials take a coarser mesh. The other methods are such single points on r²SCAN's deciding structures, on 39 k-points, scaled to their own volume of Ru: PBEsol (360 eV, lengths × 0.9954) and RPBE (360 eV, lengths × 1.0116). Lengths, charges and moments are r²SCAN's. A route is a chain of hops that carries V on without end, at least partly along the named direction, and its migration barrier is its highest point over that defect's lowest form. A guest and its vacancy or extra atom travel together, within about half the cell's width, so routes on which they part are left out. Each activation energy counts from the lowest state in its own cell, so where the boundary binds the mover it can have a higher one than the crystal and still carry more. An activation energy adds the cost of forming that defect from the lowest state of V in the same cell, with the host's atoms taken from or given to the perfect crystal.", "known_errors": "In random cases without a gap, a second search, twice as hard and on another potential, changed the easiest direction's value by 0.03 eV on average (2% of the mean value), and by over 0.1 eV in 4 of 32, and the other direction's by 0.02 eV on average (1% of the mean value), and by over 0.1 eV in 3 of 32. In tests, mostly of metals' grain boundaries, a new search in a cell of about twice the area changed the easiest direction's value by 0.15 eV on average (8% of the mean value), and by over 0.1 eV in 7 of 12, and the other direction's by 0.13 eV on average (6% of the mean value), and by over 0.1 eV in 3 of 11. One ordered boundary or interface at 0 K isn't a real one, which is more disordered and has many routes.", "lab_check": "This sort missed its lab check, of activation energies in metals. Differences between guests in one metal were off by 0.41 eV, or 148% of their measured size. Differences between metals' self-diffusion were off by 0.50 eV, or 54% of their measured size. Most guests' measurements are of the triple product, which includes segregation, and were compared with the route's top over the guest in the perfect crystal. The median of three of our higher-energy boundaries stood for a polycrystal. Each was taken in its easiest direction, though a real polycrystal needs the harder ones too.", "clean_boundary": {"method": "r²SCAN", "crystal": "hcp", "sigma": 7, "disorientation_deg": 21.79, "energy_J_m2": 1.841, "excess_volume_A": 0.29, "work_of_separation_J_m2": 5.22, "roomiest_hole_radius_A": 2.02, "roomiest_hole_radius_in_the_bulk_A": 1.89, "repeat_in_coincidence_cells": 1, "found_by": "A search of 1,330 trials on interatomic potentials, ranked by the learned PET-MAD, varied the grains' slide, the boundary's number of atoms and its repeat, at the crystal's composition. r²SCAN relaxed the lowest candidates, and this is the lowest of those that ended soundly, or the simplest that ties with it."}, "doubts": ["Some of these results are doubtful; see the notes after them."], "in_the_perfect_crystal": [{"defect": "V on a site", "searched": {"PET-MAD": {"starts": 5, "forms": 1}, "r²SCAN": {"forms": 1}}, "forms": [{"form": "A", "V": {"neighbours_A": {"Ru": [2.63, 2.63, 2.63, 2.63, 2.63, 2.63, 2.7, 2.7, 2.7, 2.7, 2.7, 2.71]}, "next_atom_beyond_those_A": 3.78, "Voronoi_volume_A3": 13.4, "from_the_nearest_Ru_site_A": 0.0, "Bader_charge_e": 1.17, "moment_muB": 0.0}, "over_the_lowest_form_eV": {"r²SCAN": 0.0}}], "lowest_form_over_the_lowest_state_of_V_here_eV": {"r²SCAN": 0.0, "PBEsol": 0.0, "RPBE": 0.0}}, {"defect": "V in place of Ru, with one Ru vacancy", "searched": {"PET-MAD": {"starts": 40, "forms": 13, "paths": 42}, "r²SCAN": {"forms": 11, "paths": 2, "further_tops_looked_at": 2}}, "forms": [{"form": "A", "V": {"neighbours_A": {"Ru": [2.61, 2.62, 2.63, 2.64, 2.65, 2.67, 2.68, 2.69, 2.7, 2.71, 2.72, 2.72]}, "next_atom_beyond_those_A": 3.75, "Voronoi_volume_A3": 13.4, "from_the_nearest_Ru_site_A": 0.04, "Bader_charge_e": 1.17, "moment_muB": 0.0}, "emptiest_Ru_site_before_it_was_emptied": {"neighbours_A": {"Ru": [2.64, 2.64, 2.64, 2.64, 2.64, 2.64, 2.7, 2.7, 2.7, 2.7, 2.7, 2.7]}, "next_atom_beyond_those_A": 3.78, "Voronoi_volume_A3": 13.5}, "nearest_atom_to_that_site_now_A": 2.61, "V_to_that_A": 5.02, "over_the_lowest_form_eV": {"r²SCAN": 0.0}}, {"form": "B", "V": {"neighbours_A": {"Ru": [2.63, 2.63, 2.63, 2.63, 2.63, 2.63, 2.7, 2.7, 2.71, 2.71, 2.71, 2.71]}, "next_atom_beyond_those_A": 3.77, "Voronoi_volume_A3": 13.4, "from_the_nearest_Ru_site_A": 0.01, "Bader_charge_e": 1.18, "moment_muB": 0.0}, "emptiest_Ru_site_before_it_was_emptied": {"neighbours_A": {"Ru": [2.64, 2.64, 2.64, 2.64, 2.64, 2.64, 2.7, 2.7, 2.7, 2.7, 2.7, 2.7]}, "next_atom_beyond_those_A": 3.78, "Voronoi_volume_A3": 13.5}, "nearest_atom_to_that_site_now_A": 2.61, "V_to_that_A": 5.41, "over_the_lowest_form_eV": {"r²SCAN": 0.06}}, {"form": "C", "V": {"neighbours_A": {"Ru": [2.6, 2.61, 2.63, 2.64, 2.65, 2.66, 2.66, 2.7, 2.71, 2.73, 2.74]}, "next_atom_beyond_those_A": 3.74, "Voronoi_volume_A3": 14.5, "from_the_nearest_Ru_site_A": 0.05, "Bader_charge_e": 1.15, "moment_muB": 0.0}, "emptiest_Ru_site_before_it_was_emptied": {"neighbours_A": {"Ru": [2.64, 2.64, 2.64, 2.64, 2.64, 2.64, 2.7, 2.7, 2.7, 2.7, 2.7, 2.7]}, "next_atom_beyond_those_A": 3.78, "Voronoi_volume_A3": 13.5}, "nearest_atom_to_that_site_now_A": 2.59, "V_to_that_A": 2.59, "over_the_lowest_form_eV": {"r²SCAN": 0.09}}, {"form": "D", "V": {"neighbours_A": {"Ru": [2.6, 2.6, 2.64, 2.64, 2.64, 2.64, 2.65, 2.7, 2.72, 2.76, 2.78]}, "next_atom_beyond_those_A": 3.72, "Voronoi_volume_A3": 14.5, "from_the_nearest_Ru_site_A": 0.07, "Bader_charge_e": 1.15, "moment_muB": 0.0}, "emptiest_Ru_site_before_it_was_emptied": {"neighbours_A": {"Ru": [2.64, 2.64, 2.64, 2.64, 2.64, 2.64, 2.7, 2.7, 2.7, 2.7, 2.7, 2.7]}, "next_atom_beyond_those_A": 3.78, "Voronoi_volume_A3": 13.5}, "nearest_atom_to_that_site_now_A": 2.6, "V_to_that_A": 2.65, "over_the_lowest_form_eV": {"r²SCAN": 0.17}}], "lowest_form_over_the_lowest_state_of_V_here_eV": {"r²SCAN": 2.81, "PBEsol": 3.03, "RPBE": 2.64}, "main_hops": [{"hop": 1, "between_forms": ["C", "C"], "atoms_that_move_A": [["V", 2.54]], "V_at_the_top": {"neighbours_A": {"Ru": [2.4, 2.4, 2.4, 2.4]}, "next_atom_beyond_those_A": 2.98, "Voronoi_volume_A3": 16.9, "Bader_charge_e": 1.16, "moment_muB": -0.0}, "top_over_its_two_ends_eV": {"r²SCAN": [1.11, 1.11]}, "top_over_the_lowest_form_eV": {"r²SCAN": 1.2}}, {"hop": 2, "between_forms": ["C", "D"], "atoms_that_move_A": [["Ru", 2.58]], "Ru_at_the_top": {"neighbours_A": {"V": [2.3], "Ru": [2.43, 2.49, 2.59, 2.83, 2.88]}, "next_atom_beyond_those_A": 3.08, "Voronoi_volume_A3": 17.1, "Bader_charge_e": -0.11, "moment_muB": -0.0}, "top_over_its_two_ends_eV": {"r²SCAN": [2.06, 1.99]}, "top_over_the_lowest_form_eV": {"r²SCAN": 2.15}}], "lowest_route_in_any_direction": {"hops_in_a_repeat": 6, "repeat_A": 4.26, "highest_hop": 2, "migration_barrier_eV": {"r²SCAN": 2.15, "PBEsol": 2.22, "RPBE": 2.0}}}, {"defect": "V as an interstitial, or on a site beside an interstitial Ru atom", "not_calculated": "The learned potential put this defect's forms, and any routes that it found, over 1 eV above another's."}], "at_the_boundary": [{"defect": "V on a site", "searched": {"PET-MAD": {"starts": 35, "forms": 19}, "r²SCAN": {"forms": 5}}, "forms": [{"form": "A", "V": {"height_A": 1.79, "neighbours_A": {"Ru": [2.32, 2.51, 2.55, 2.57, 2.57, 2.62, 2.72, 2.72, 2.74, 2.74, 2.89]}, "next_atom_beyond_those_A": 3.54, "Voronoi_volume_A3": 13.1, "from_the_nearest_Ru_site_A": 0.04, "Bader_charge_e": 1.15, "moment_muB": 0.0}, "over_the_lowest_form_eV": {"r²SCAN": 0.0}}, {"form": "B", "V": {"height_A": 0.63, "neighbours_A": {"Ru": [2.32, 2.39, 2.48, 2.6, 2.6, 2.67, 2.67, 2.68, 2.86]}, "next_atom_beyond_those_A": 3.08, "Voronoi_volume_A3": 13.6, "from_the_nearest_Ru_site_A": 0.03, "Bader_charge_e": 1.13, "moment_muB": 0.0}, "over_the_lowest_form_eV": {"r²SCAN": 0.09}}], "lowest_form_over_the_lowest_state_of_V_here_eV": {"r²SCAN": 0.0, "PBEsol": 0.0, "RPBE": 0.0}}, {"defect": "V in place of Ru, with one Ru vacancy", "searched": {"PET-MAD": {"starts": 292, "forms": 272, "paths": 498}, "r²SCAN": {"forms": 35, "paths": 23, "further_tops_looked_at": 10}}, "forms": [{"form": "A", "V": {"height_A": 0.65, "neighbours_A": {"Ru": [2.29, 2.3, 2.42, 2.59, 2.6, 2.68, 2.69, 2.8]}, "next_atom_beyond_those_A": 2.91, "Voronoi_volume_A3": 13.4, "from_the_nearest_Ru_site_A": 0.09, "Bader_charge_e": 1.12, "moment_muB": 0.0}, "emptiest_Ru_site_before_it_was_emptied": {"height_A": 0.61, "neighbours_A": {"Ru": [2.38, 2.41, 2.55, 2.62, 2.62, 2.65, 2.65, 2.69, 2.91, 3.07, 3.07]}, "next_atom_beyond_those_A": 3.51, "Voronoi_volume_A3": 14.0}, "nearest_atom_to_that_site_now_A": 2.11, "V_to_that_A": 4.26, "over_the_lowest_form_eV": {"r²SCAN": 0.0}}, {"form": "B", "V": {"height_A": 3.07, "neighbours_A": {"Ru": [2.56, 2.57, 2.57, 2.61, 2.62, 2.65, 2.65, 2.66, 2.66, 2.71, 2.77, 3.01]}, "next_atom_beyond_those_A": 3.72, "Voronoi_volume_A3": 13.3, "from_the_nearest_Ru_site_A": 0.08, "Bader_charge_e": 1.16, "moment_muB": 0.0}, "emptiest_Ru_site_before_it_was_emptied": {"height_A": 0.61, "neighbours_A": {"Ru": [2.38, 2.41, 2.55, 2.62, 2.62, 2.65, 2.65, 2.69, 2.91, 3.07, 3.07]}, "next_atom_beyond_those_A": 3.51, "Voronoi_volume_A3": 14.0}, "nearest_atom_to_that_site_now_A": 2.1, "V_to_that_A": 4.28, "over_the_lowest_form_eV": {"r²SCAN": 0.37}}, {"form": "C", "V": {"height_A": 3.1, "neighbours_A": {"Ru": [2.39, 2.56, 2.59, 2.61, 2.63, 2.64, 2.65, 2.69, 2.7, 2.91]}, "next_atom_beyond_those_A": 3.53, "Voronoi_volume_A3": 14.5, "from_the_nearest_Ru_site_A": 0.09, "Bader_charge_e": 1.14, "moment_muB": -0.0}, "emptiest_Ru_site_before_it_was_emptied": {"height_A": 1.77, "neighbours_A": {"Ru": [2.38, 2.56, 2.58, 2.58, 2.59, 2.6, 2.66, 2.66, 2.75, 2.75, 2.88]}, "next_atom_beyond_those_A": 3.57, "Voronoi_volume_A3": 13.3}, "nearest_atom_to_that_site_now_A": 2.07, "V_to_that_A": 2.55, "over_the_lowest_form_eV": {"r²SCAN": 0.47}}, {"form": "D", "V": {"height_A": 1.89, "neighbours_A": {"Ru": [2.37, 2.39, 2.52, 2.53, 2.55, 2.67, 2.71, 2.9, 2.91, 2.93]}, "next_atom_beyond_those_A": 3.31, "Voronoi_volume_A3": 14.4, "from_the_nearest_Ru_site_A": 0.22, "Bader_charge_e": 1.14, "moment_muB": 0.0}, "emptiest_Ru_site_before_it_was_emptied": {"height_A": 3.13, "neighbours_A": {"Ru": [2.58, 2.58, 2.61, 2.63, 2.63, 2.63, 2.64, 2.64, 2.64, 2.66, 2.79, 3.0]}, "next_atom_beyond_those_A": 3.71, "Voronoi_volume_A3": 13.3}, "nearest_atom_to_that_site_now_A": 2.39, "V_to_that_A": 2.39, "over_the_lowest_form_eV": {"r²SCAN": 0.87}}, {"form": "E", "V": {"height_A": 3.1, "neighbours_A": {"Ru": [2.41, 2.57, 2.57, 2.58, 2.62, 2.64, 2.64, 2.66, 2.75, 2.75, 2.89, 2.97]}, "next_atom_beyond_those_A": 3.71, "Voronoi_volume_A3": 13.2, "from_the_nearest_Ru_site_A": 0.09, "Bader_charge_e": 1.16, "moment_muB": 0.0}, "emptiest_Ru_site_before_it_was_emptied": {"height_A": 1.97, "neighbours_A": {"Ru": [2.56, 2.6, 2.62, 2.62, 2.63, 2.63, 2.63, 2.65, 2.65, 2.65, 2.9]}, "next_atom_beyond_those_A": 3.69, "Voronoi_volume_A3": 13.7}, "nearest_atom_to_that_site_now_A": 1.77, "V_to_that_A": 5.07, "host_atoms_well_off_their_sites": 2, "over_the_lowest_form_eV": {"r²SCAN": 1.17}}, {"form": "F", "V": {"height_A": 2.04, "neighbours_A": {"Ru": [2.55, 2.57, 2.63, 2.65, 2.67, 2.69, 2.7, 2.72, 2.74, 2.77, 2.8]}, "next_atom_beyond_those_A": 3.41, "Voronoi_volume_A3": 14.6, "from_the_nearest_Ru_site_A": 0.11, "Bader_charge_e": 1.15, "moment_muB": -0.0}, "emptiest_Ru_site_before_it_was_emptied": {"height_A": 1.97, "neighbours_A": {"Ru": [2.56, 2.6, 2.62, 2.62, 2.63, 2.63, 2.63, 2.65, 2.65, 2.65, 2.9]}, "next_atom_beyond_those_A": 3.69, "Voronoi_volume_A3": 13.7}, "nearest_atom_to_that_site_now_A": 2.4, "V_to_that_A": 2.59, "over_the_lowest_form_eV": {"r²SCAN": 1.27}}, {"form": "G", "V": {"height_A": 1.99, "neighbours_A": {"Ru": [2.47, 2.5, 2.61, 2.62, 2.62, 2.64, 2.65, 2.69, 2.72, 2.8]}, "next_atom_beyond_those_A": 3.62, "Voronoi_volume_A3": 14.7, "from_the_nearest_Ru_site_A": 0.1, "Bader_charge_e": 1.14, "moment_muB": -0.0}, "emptiest_Ru_site_before_it_was_emptied": {"height_A": 2.08, "neighbours_A": {"Ru": [2.64, 2.64, 2.65, 2.65, 2.67, 2.69, 2.71, 2.71, 2.71, 2.74, 2.77, 2.79]}, "next_atom_beyond_those_A": 3.6, "Voronoi_volume_A3": 13.9}, "nearest_atom_to_that_site_now_A": 2.59, "V_to_that_A": 2.59, "over_the_lowest_form_eV": {"r²SCAN": 1.66}}], "lowest_form_over_the_lowest_state_of_V_here_eV": {"r²SCAN": 1.22, "PBEsol": 1.28, "RPBE": 1.14}, "main_hops": [{"hop": 1, "between_forms": ["C", "D"], "atoms_that_move_A": [["V", 2.35]], "V_at_the_top": {"height_A": 2.34, "neighbours_A": {"Ru": [2.29, 2.33, 2.56, 2.59, 2.65, 2.84, 2.86]}, "next_atom_beyond_those_A": 3.07, "Voronoi_volume_A3": 16.0, "Bader_charge_e": 1.11, "moment_muB": 0.0}, "top_over_its_two_ends_eV": {"r²SCAN": [0.75, 0.35]}, "top_over_the_lowest_form_eV": {"r²SCAN": 1.22}}, {"hop": 2, "between_forms": ["one that isn't listed", "one that isn't listed"], "atoms_that_move_A": [["Ru", 2.55]], "Ru_at_the_top": {"height_A": 1.25, "neighbours_A": {"Ru": [2.36, 2.42, 2.56, 2.63, 2.64, 2.67, 2.84]}, "next_atom_beyond_those_A": 3.02, "Voronoi_volume_A3": 16.0, "Bader_charge_e": -0.02, "moment_muB": 0.0}, "top_over_the_lowest_form_eV": {"r²SCAN": 1.42}}, {"hop": 3, "between_forms": ["B", "E"], "atoms_that_move_A": [["Ru", 1.76], ["Ru", 0.85]], "Ru_at_the_top": {"height_A": 1.3, "neighbours_A": {"Ru": [2.4, 2.42, 2.54, 2.56, 2.61, 2.82, 2.98]}, "next_atom_beyond_those_A": 3.07, "Voronoi_volume_A3": 16.0, "Bader_charge_e": 0.03, "moment_muB": -0.0}, "top_over_its_two_ends_eV": {"r²SCAN": [1.08, 0.28]}, "top_over_the_lowest_form_eV": {"r²SCAN": 1.45}}, {"hop": 4, "between_forms": ["one that isn't listed", "one that isn't listed"], "atoms_that_move_A": [["V", 2.85]], "V_at_the_top": {"height_A": 0.3, "neighbours_A": {"Ru": [2.28, 2.33, 2.44, 2.44]}, "next_atom_beyond_those_A": 2.74, "Voronoi_volume_A3": 15.7, "Bader_charge_e": 1.12, "moment_muB": -0.0}, "top_over_the_lowest_form_eV": {"r²SCAN": 2.25}}, {"hop": 5, "between_forms": ["F", "G"], "atoms_that_move_A": [["V", 2.52]], "V_at_the_top": {"height_A": 2.02, "neighbours_A": {"Ru": [2.34, 2.43, 2.44, 2.52, 2.63]}, "next_atom_beyond_those_A": 2.91, "Voronoi_volume_A3": 16.6, "Bader_charge_e": 1.15, "moment_muB": 0.0}, "top_over_its_two_ends_eV": {"r²SCAN": [1.03, 0.64]}, "top_over_the_lowest_form_eV": {"r²SCAN": 2.3}}], "lowest_route_along_[0001]": {"hops_in_a_repeat": 14, "repeat_A": {"[0001]": 4.26, "[4-510]": 0.0}, "highest_hop": 3, "migration_barrier_eV": {"r²SCAN": 1.45, "PBEsol": 1.52, "RPBE": 1.33}}, "lowest_route_along_[4-510]": {"hops_in_a_repeat": 23, "repeat_A": {"[0001]": 0.0, "[4-510]": 7.15}, "highest_hop": 5, "migration_barrier_eV": {"r²SCAN": 2.3, "PBEsol": 2.48, "RPBE": 2.14}}}, {"defect": "V as an interstitial, or on a site beside an interstitial Ru atom", "searched": {"PET-MAD": {"starts": 204, "forms": 112, "paths": 730}, "r²SCAN": {"forms": 16, "paths": 9, "further_tops_looked_at": 33}}, "forms": [{"form": "A", "V": {"height_A": 1.72, "neighbours_A": {"Ru": [2.07, 2.38, 2.51, 2.51, 2.53, 2.58, 2.63, 2.63, 2.77]}, "next_atom_beyond_those_A": 3.51, "Voronoi_volume_A3": 12.7, "from_the_nearest_Ru_site_A": 0.74, "Bader_charge_e": 1.04, "moment_muB": 0.0}, "Ru_atom_farthest_off_a_site": {"height_A": 0.35, "neighbours_A": {"V": [2.07], "Ru": [2.55, 2.58, 2.58, 2.6, 2.63, 2.63, 2.63, 2.64]}, "next_atom_beyond_those_A": 3.36, "Voronoi_volume_A3": 13.4, "from_the_nearest_Ru_site_A": 1.35}, "V_to_that_A": 2.07, "host_atoms_well_off_their_sites": 1, "over_the_lowest_form_eV": {"r²SCAN": 0.0}}, {"form": "B", "V": {"height_A": 0.56, "neighbours_A": {"Ru": [2.07, 2.37, 2.51, 2.52, 2.52, 2.59, 2.63, 2.63, 2.72]}, "next_atom_beyond_those_A": 3.5, "Voronoi_volume_A3": 12.5, "from_the_nearest_Ru_site_A": 1.56, "Bader_charge_e": 1.03, "moment_muB": 0.0}, "host_atoms_well_off_their_sites": 1, "over_the_lowest_form_eV": {"r²SCAN": 0.0}}, {"form": "C", "V": {"height_A": 0.6, "neighbours_A": {"Ru": [2.2, 2.3, 2.32, 2.5, 2.51]}, "next_atom_beyond_those_A": 2.84, "Voronoi_volume_A3": 13.7, "from_the_nearest_Ru_site_A": 1.28, "Bader_charge_e": 1.12, "moment_muB": 0.0}, "host_atoms_well_off_their_sites": 1, "over_the_lowest_form_eV": {"r²SCAN": 0.04}}, {"form": "D", "V": {"height_A": 0.54, "neighbours_A": {"Ru": [2.07, 2.38, 2.5, 2.51, 2.52, 2.59, 2.6, 2.61, 2.67]}, "next_atom_beyond_those_A": 3.47, "Voronoi_volume_A3": 12.4, "from_the_nearest_Ru_site_A": 1.54, "Bader_charge_e": 1.02, "moment_muB": 0.0}, "over_the_lowest_form_eV": {"r²SCAN": 0.11}}, {"form": "E", "V": {"height_A": 1.99, "neighbours_A": {"Ru": [2.56, 2.56, 2.59, 2.61, 2.62, 2.62, 2.65, 2.65, 2.66, 2.68, 2.74]}, "next_atom_beyond_those_A": 3.7, "Voronoi_volume_A3": 13.6, "from_the_nearest_Ru_site_A": 0.03, "Bader_charge_e": 1.15, "moment_muB": 0.0}, "Ru_atom_farthest_off_a_site": {"height_A": 0.47, "neighbours_A": {"Ru": [2.14, 2.47, 2.54, 2.54, 2.58, 2.59, 2.63, 2.64, 2.69]}, "next_atom_beyond_those_A": 3.46, "Voronoi_volume_A3": 13.2, "from_the_nearest_Ru_site_A": 1.47}, "V_to_that_A": 4.98, "host_atoms_well_off_their_sites": 1, "over_the_lowest_form_eV": {"r²SCAN": 0.53}}], "lowest_form_over_the_lowest_state_of_V_here_eV": {"r²SCAN": 1.25, "PBEsol": 1.28, "RPBE": 1.2}, "main_hops": [{"hop": 1, "between_forms": ["C", "C"], "atoms_that_move_A": [["V", 1.91], ["Ru", 1.19], ["Ru", 1.19]], "V_at_the_top": {"height_A": 0.58, "neighbours_A": {"Ru": [2.14, 2.15, 2.44, 2.58, 2.59, 2.59, 2.62]}, "next_atom_beyond_those_A": 3.08, "Voronoi_volume_A3": 12.6, "Bader_charge_e": 0.97, "moment_muB": 0.0}, "top_over_its_two_ends_eV": {"r²SCAN": [0.87, 0.87]}, "top_over_the_lowest_form_eV": {"r²SCAN": 0.91}}, {"hop": 2, "between_forms": ["D", "C"], "atoms_that_move_A": [["V", 1.72], ["Ru", 1.42]], "V_at_the_top": {"height_A": 0.39, "neighbours_A": {"Ru": [2.13, 2.18, 2.35, 2.53, 2.6, 2.63, 2.65]}, "next_atom_beyond_those_A": 2.92, "Voronoi_volume_A3": 12.8, "Bader_charge_e": 1.03, "moment_muB": 0.0}, "top_over_its_two_ends_eV": {"r²SCAN": [0.85, 0.92]}, "top_over_the_lowest_form_eV": {"r²SCAN": 0.96}}, {"hop": 3, "between_forms": ["D", "E"], "atoms_that_move_A": [["Ru", 2.57], ["Ru", 2.56], ["V", 2.5]], "V_at_the_top": {"height_A": 1.17, "neighbours_A": {"Ru": [2.26, 2.37, 2.49, 2.58, 2.62, 2.71, 2.76, 2.85]}, "next_atom_beyond_those_A": 3.0, "Voronoi_volume_A3": 14.4, "Bader_charge_e": 1.12, "moment_muB": 0.0}, "top_over_its_two_ends_eV": {"r²SCAN": [3.24, 2.82]}, "top_over_the_lowest_form_eV": {"r²SCAN": 3.35}}], "lowest_route_along_[0001]": {"hops_in_a_repeat": 3, "repeat_A": {"[0001]": 4.26, "[4-510]": 0.0}, "highest_hop": 2, "migration_barrier_eV": {"r²SCAN": 0.96, "PBEsol": 1.03, "RPBE": 0.9}}, "lowest_route_along_[4-510]": {"hops_in_a_repeat": 8, "repeat_A": {"[0001]": 0.0, "[4-510]": 7.15}, "highest_hop": 3, "migration_barrier_eV": {"r²SCAN": 3.35, "PBEsol": 3.61, "RPBE": 3.11}}}], "result": {"in the perfect crystal": {"carried_in_r²SCAN_by": "V in place of Ru, with one Ru vacancy", "activation_energy_eV": {"r²SCAN": 4.96, "PBEsol": 5.25, "RPBE": 4.64}}, "along [0001]": {"carried_in_r²SCAN_by": "V as an interstitial, or on a site beside an interstitial Ru atom", "activation_energy_eV": {"r²SCAN": 2.22, "PBEsol": 2.32, "RPBE": 2.1}}, "along [4-510]": {"carried_in_r²SCAN_by": "V in place of Ru, with one Ru vacancy", "activation_energy_eV": {"r²SCAN": 3.52, "PBEsol": 3.76, "RPBE": 3.28}}, "segregation_energy_eV_negative_if_bound": {"r²SCAN": -0.48, "PBEsol": -0.47, "RPBE": -0.41}, "easiest_top_over_the_lowest_state_in_the_perfect_crystal_eV": {"r²SCAN": 1.73, "PBEsol": 1.85, "RPBE": 1.69}, "easiest_direction_less_the_perfect_crystal_eV": {"r²SCAN": -2.74, "PBEsol": -2.94, "RPBE": -2.54}, "agreement": "The methods agree on the sign. In r²SCAN, PBEsol and RPBE the activation energy is lower along the boundary. They span 0.40 eV, or 14% of the largest.", "with_the_segregation_energy_counted": {"about": "That difference plus the segregation energy is the change in the activation energy of the flux of V, while it's dilute and in equilibrium with the perfect crystal. A strongly bound one soon fills its sites, and then gains less.", "easiest_direction_less_the_perfect_crystal_eV": {"r²SCAN": -3.22, "PBEsol": -3.41, "RPBE": -2.95}, "agreement": "The methods agree on the sign. In r²SCAN, PBEsol and RPBE that flux has a lower activation energy along the boundary. They span 0.46 eV, or 13% of the largest."}, "log10_rates": {"about": "The common logarithm of (kT/h) exp(−E/kT), per second, with that activation energy as E. The prefactor is assumed, and entropies and correlation are left out, so it may be off by a few powers of ten.", "at_100_C": {"easiest direction": {"r²SCAN": -17.1, "PBEsol": -18.4, "RPBE": -15.5, "spread": 2.9}, "perfect crystal": {"r²SCAN": -54.1, "PBEsol": -58.0, "RPBE": -49.8, "spread": 8.2}}, "at_400_C": {"easiest direction": {"r²SCAN": -3.5, "PBEsol": -4.2, "RPBE": -2.6, "spread": 1.6}, "perfect crystal": {"r²SCAN": -24.0, "PBEsol": -26.2, "RPBE": -21.6, "spread": 4.6}}}}, "structures": {"of": "V as an interstitial, or on a site beside an interstitial Ru atom, at the boundary, relaxed in r²SCAN", "cell_A": [[4.2623, 7.1544, 0.0], [-4.2623, 7.1544, 0.0], [0.0, 0.0, 24.4834]], "boundary_at_z_A": 12.24, "symbols": "Ru Ru Ru Ru Ru Ru Ru Ru Ru Ru Ru Ru Ru Ru Ru Ru Ru Ru Ru Ru Ru Ru Ru Ru Ru Ru Ru Ru Ru Ru Ru Ru Ru Ru Ru Ru Ru Ru Ru Ru Ru Ru Ru Ru Ru Ru Ru Ru Ru Ru Ru Ru Ru Ru Ru Ru Ru Ru Ru Ru Ru Ru Ru Ru Ru Ru Ru Ru Ru Ru Ru Ru Ru Ru Ru Ru Ru Ru Ru Ru Ru Ru Ru Ru Ru Ru Ru Ru Ru Ru Ru Ru Ru Ru Ru Ru Ru Ru Ru Ru Ru Ru Ru Ru Ru Ru Ru Ru V", "lowest_form_A": [[1.07, 2.71, 0.56], [3.2, 4.31, 0.59], [1.07, 0.13, 0.99], [3.2, 1.68, 1.77], [1.07, 2.33, 22.51], [3.2, 6.45, 23.43], [1.07, 4.99, 23.68], [3.2, 1.66, 23.88], [1.07, 9.87, 0.56], [3.2, 11.46, 0.59], [1.07, 7.28, 0.99], [3.2, 8.84, 1.77], [1.07, 9.48, 22.51], [3.2, 13.6, 23.43], [1.07, 12.14, 23.68], [3.2, 8.81, 23.88], [1.07, 4.82, 2.05], [3.2, 6.3, 2.32], [1.07, 2.24, 3.11], [3.2, 3.79, 3.28], [1.07, 6.85, 3.81], [3.2, 1.21, 4.26], [1.07, 4.3, 4.75], [3.2, 5.84, 5.0], [1.07, 1.74, 5.69], [3.2, 3.27, 5.95], [1.07, 6.36, 6.48], [3.2, 0.72, 6.87], [1.07, 3.8, 7.4], [3.2, 5.33, 7.64], [1.08, 1.25, 8.33], [3.2, 2.77, 8.61], [1.07, 5.86, 9.09], [3.2, 0.2, 9.47], [1.08, 3.28, 10.09], [3.2, 4.81, 10.26], [1.12, 0.76, 11.0], [3.2, 2.22, 11.39], [1.03, 5.41, 11.61], [3.2, 4.41, 12.82], [1.05, 2.81, 12.83], [3.2, 6.88, 11.89], [1.03, 5.44, 14.02], [3.2, 2.35, 14.33], [1.11, 0.83, 14.67], [3.2, 4.87, 15.42], [1.07, 3.35, 15.57], [3.2, 0.28, 16.15], [1.06, 5.93, 16.56], [3.2, 2.84, 17.07], [1.08, 1.31, 17.33], [3.2, 5.41, 18.03], [1.07, 3.88, 18.26], [3.2, 0.8, 18.8], [1.06, 6.44, 19.2], [3.2, 3.36, 19.72], [1.07, 1.83, 19.95], [3.2, 5.91, 20.67], [1.07, 4.38, 20.94], [3.2, 1.31, 21.37], [1.06, 6.95, 21.82], [3.2, 3.9, 22.42], [1.07, 11.97, 2.05], [3.2, 13.46, 2.32], [1.06, 9.4, 3.11], [3.2, 10.95, 3.28], [1.07, 14.01, 3.81], [3.2, 8.37, 4.25], [1.06, 11.46, 4.75], [3.2, 13.0, 5.0], [1.06, 8.9, 5.69], [3.2, 10.43, 5.94], [1.06, 13.51, 6.48], [3.2, 7.88, 6.84], [1.06, 10.95, 7.4], [3.2, 12.49, 7.64], [1.06, 8.4, 8.33], [3.2, 9.93, 8.62], [1.06, 13.02, 9.09], [3.2, 7.4, 9.4], [1.05, 10.44, 10.1], [3.2, 11.97, 10.22], [1.01, 7.91, 11.0], [3.2, 9.41, 11.3], [1.1, 12.56, 11.61], [3.2, 11.57, 12.79], [1.08, 9.97, 12.83], [3.2, 14.14, 13.29], [1.1, 12.59, 14.02], [3.2, 9.49, 14.33], [1.02, 7.98, 14.67], [3.2, 12.05, 15.4], [1.06, 10.51, 15.58], [3.2, 7.46, 16.29], [1.08, 13.08, 16.56], [3.2, 9.99, 17.05], [1.05, 8.46, 17.33], [3.2, 12.58, 18.02], [1.07, 11.04, 18.26], [3.2, 7.97, 18.83], [1.07, 13.59, 19.2], [3.2, 10.52, 19.72], [1.06, 8.99, 19.95], [3.2, 13.06, 20.66], [1.06, 11.54, 20.94], [3.2, 8.47, 21.37], [1.07, 14.11, 21.82], [3.2, 11.05, 22.41], [3.2, 6.94, 13.97]], "top_of_the_easiest_route_A": [[1.07, 2.71, 0.56], [3.2, 4.31, 0.59], [1.07, 0.13, 0.99], [3.2, 1.68, 1.77], [1.07, 2.33, 22.51], [3.2, 6.45, 23.43], [1.07, 4.99, 23.68], [3.2, 1.66, 23.88], [1.07, 9.87, 0.56], [3.2, 11.46, 0.59], [1.07, 7.28, 0.99], [3.2, 8.84, 1.77], [1.07, 9.48, 22.51], [3.2, 13.6, 23.43], [1.07, 12.14, 23.68], [3.2, 8.81, 23.88], [1.08, 4.82, 2.05], [3.21, 6.3, 2.32], [1.08, 2.24, 3.11], [3.22, 3.79, 3.28], [1.09, 6.85, 3.8], [3.22, 1.21, 4.26], [1.09, 4.3, 4.74], [3.23, 5.84, 5.0], [1.1, 1.74, 5.7], [3.23, 3.27, 5.94], [1.11, 6.36, 6.48], [3.23, 0.72, 6.86], [1.11, 3.79, 7.4], [3.24, 5.33, 7.64], [1.12, 1.26, 8.33], [3.25, 2.78, 8.62], [1.1, 5.87, 9.08], [3.24, 0.22, 9.49], [1.1, 3.28, 10.07], [3.24, 4.82, 10.22], [1.11, 0.72, 11.14], [3.21, 2.26, 11.31], [1.14, 5.44, 11.6], [3.15, 4.43, 12.79], [1.08, 2.85, 12.83], [3.12, 7.0, 13.29], [1.04, 5.46, 14.04], [3.14, 2.33, 14.36], [0.92, 0.88, 14.72], [3.1, 4.88, 15.44], [1.0, 3.36, 15.6], [3.14, 0.31, 16.16], [1.0, 5.96, 16.56], [3.15, 2.84, 17.06], [1.02, 1.31, 17.34], [3.15, 5.43, 18.01], [1.03, 3.89, 18.26], [3.16, 0.8, 18.81], [1.03, 6.44, 19.2], [3.17, 3.36, 19.72], [1.04, 1.83, 19.94], [3.18, 5.91, 20.67], [1.04, 4.38, 20.94], [3.18, 1.31, 21.37], [1.05, 6.96, 21.82], [3.19, 3.9, 22.42], [1.08, 11.97, 2.05], [3.21, 13.46, 2.32], [1.08, 9.4, 3.11], [3.22, 10.94, 3.28], [1.09, 14.01, 3.81], [3.23, 8.37, 4.26], [1.09, 11.46, 4.74], [3.23, 13.0, 5.0], [1.1, 8.89, 5.68], [3.23, 10.42, 5.94], [1.11, 13.51, 6.48], [3.25, 7.88, 6.85], [1.11, 10.96, 7.4], [3.25, 12.48, 7.64], [1.1, 8.41, 8.26], [3.25, 9.93, 8.62], [1.14, 12.99, 9.09], [3.34, 7.33, 9.42], [1.12, 10.47, 10.09], [3.24, 11.98, 10.26], [1.33, 7.94, 10.77], [3.29, 9.42, 11.35], [1.08, 12.64, 11.65], [3.22, 11.61, 12.81], [1.05, 10.04, 12.83], [2.67, 14.06, 13.42], [0.87, 12.48, 14.06], [3.16, 9.55, 14.34], [1.13, 8.03, 14.77], [3.13, 12.08, 15.38], [1.02, 10.51, 15.62], [3.16, 7.44, 16.19], [1.02, 13.1, 16.55], [3.16, 10.01, 17.06], [1.02, 8.47, 17.39], [3.16, 12.58, 18.01], [1.03, 11.04, 18.26], [3.17, 7.95, 18.81], [1.03, 13.59, 19.2], [3.17, 10.52, 19.72], [1.04, 8.98, 19.95], [3.17, 13.06, 20.67], [1.05, 11.54, 20.94], [3.18, 8.47, 21.37], [1.05, 14.11, 21.82], [3.19, 11.05, 22.42], [0.27, 7.58, 12.63]]}, "notes_on_the_results": {"doubts": ["For V as an interstitial, or on a site beside an interstitial Ru atom, at the boundary: its highest hop along [4-510] moves 3 atoms at once, by 7.6 Å in all, in a cell only 8.3 Å wide, so its barrier may depend on that width."]}, "run_times": ["search for forms and paths on the learned potential PET-MAD, 24 runs (95 to 109 atoms): 2 to 2,240 s each on 8 vCPUs (AMD EPYC, Intel Xeon).", "search for forms and paths on the learned potential PET-MAD, 2 runs (107 to 109 atoms): 2,524 to 5,209 s each on 16 vCPUs (AMD EPYC).", "force constants on the learned potential PET-MAD, from which DFT's optimiser starts, 33 runs (107 to 109 atoms): 26 to 122 s each on 8 vCPUs (AMD EPYC, Intel Xeon).", "r²SCAN relaxations of forms, paths and saddles in the DFT code, 39 runs (107 to 109 atoms): 18 to 317 s each on one H100.", "r²SCAN single point, with a search for lower electronic states, in the DFT code, 29 runs (95 to 109 atoms): 24 to 56 s each on one H100.", "PBEsol stresses of the perfect crystal, for its lattice, in the DFT code (2 atoms): 13 s on 16 vCPUs (AMD EPYC).", "PBEsol single point, with a search for lower electronic states, in the DFT code, 14 runs (95 to 109 atoms): 18 to 35 s each on one H100.", "RPBE stresses of the perfect crystal, for its lattice, in the DFT code (2 atoms): 13 s on 16 vCPUs (AMD EPYC).", "RPBE single point, with a search for lower electronic states, in the DFT code, 14 runs (95 to 109 atoms): 17 to 23 s each on one H100.", "r²SCAN single point, with a search for lower electronic states, in the DFT code (108 atoms): 37 s on one H200.", "PBEsol single point, with a search for lower electronic states, in the DFT code, 2 runs (96 to 108 atoms): 238 to 422 s each on 8 vCPUs (AMD EPYC, Intel Xeon).", "RPBE single point, with a search for lower electronic states, in the DFT code, 2 runs (96 to 108 atoms): 251 to 581 s each on 8 vCPUs (AMD EPYC, Intel Xeon).", "r²SCAN relaxations of forms, paths and saddles in the DFT code, 12 runs (95 to 96 atoms): 526 to 2,157 s each on 8 vCPUs (AMD EPYC 9755).", "r²SCAN relaxations of forms, paths and saddles in the DFT code, in which at least one calculation stopped for want of memory: 2,086 s on 8 vCPUs (AMD EPYC 9755).", "r²SCAN relaxations of forms, paths and saddles in the DFT code (95 atoms): 1,070 s on 16 vCPUs (AMD EPYC 9755).", "r²SCAN single point, with a search for lower electronic states, in the DFT code (96 atoms): 676 s on 8 vCPUs (AMD EPYC)."]}